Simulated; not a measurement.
{"material": "Fd-3m C(111) on P6₃/mmc LiNbO₂(0001)", "family": "junctions of semiconductors and insulators", "design": {"substrate": "LiNbO2", "film": "C", "fit": 1}, "method": "One abrupt interface between two stoichiometric slabs in vacuum, at 0 K, with the film strained to the substrate. Indices are on the axes of each space group's standard setting. Each crystal was relaxed beforehand in r²SCAN+rVV10 in VASP. The learned potential PET-MAD ranked its faces and endings, and with D3 chose the arrangement, and but for magnetic metals and some other magnets set the film's thinning and inner displacements and each slab's far face, which DFT holds as they are. r²SCAN+rVV10 in our DFT code (PAW, 480 eV, dipole correction) relaxed up to 6 Å on each side of the interface, and the same atoms of each slab alone, for up to three pairs of endings. The values are those of the pair with the highest work of separation less the cost of its two cuts, which is the potential's less what the bare slabs gain in DFT. That pair's bare substrate is then looked up in a table, made once beforehand, of the slabs that this library's calculations relaxed for the same cut of that face. The lowest in the same cell and on the same k-mesh is taken, unless one on another mesh, or in a smaller cell that tiles this one, is clearly lower. Any with more paired anions is passed over. Here that gives none that is over 0.05 J/m² lower than the search's own. The bare film is the search's own, and may not be its lowest. The film is then joined to the relaxed bare substrate again, as it is wherever under 0.5 J/m² of work is left, or under 1.1 where only the bare slab has rebuilt diamond's (111) face. On that build the new cell ends 1.79 J/m² below the first, so it's reported, and its positions from the learned potential are that placing's. The single points of both bare slabs are then that build's too, as are the bulk runs that line the slabs up. HSE06's edges are from an earlier build, and keep the places that they have there against the middle of r²SCAN+rVV10's gap. Band edges are those of the unstrained bulk crystals in HSE06, plus any spin–orbit shift, lined up by the atoms' potentials in each slab's middle, and followed to the interface along any field there. The spin–orbit shifts of LiNbO₂ are from r²SCAN in VASP.", "check_against_measurements": {"summary": "The valence offsets were compared with published measurements on 103 pairs, whatever face was measured, and the conduction offsets on 40, many of them derived from measured gaps. They were 0.91 and 0.93 eV off (root mean square). Half of the valence offsets were within 0.38 eV, but 19 missed by over 1 eV, and the worst by 3.9 eV. Sorted afterwards, those with a face that is said to be made neutral by a partly filled plane, or with a warning of a field, did no better than predicting no change, and those with a gap of over 6 eV were about 1.2 eV off. The work and the dipole are unchecked. About a fifth of the library was added after this comparison: most of its magnets, ordered alloys and semimetals, every crystal of over 24 atoms, and those with Pr, Nd or a noble gas.", "properties": {"valence offset": {"bar": "missed, with a mean error in a change of 0.92 eV, against a bar of 0.35 and 1.76 for predicting no change", "least_change_taken_as_resolved": "0.95 eV"}, "conduction offset": {"bar": "missed, with a mean error in a change of 0.70 eV, against a bar of 0.35 and 1.42 for predicting no change", "least_change_taken_as_resolved": "0.95 eV"}}}, "known_limit": "Our DFT code often warns that a k-mesh, which is shifted off Γ, lacks the crystal's symmetry. For 107 bulk crystals with that warning, the HSE06 gaps were within 0.1 eV of VASP's. Its effect on the slabs is untested.", "warnings": ["Nothing tests how far the two crystals would react in time, or whether this interface could be grown. Other faces, endings or oxygen contents can give very different values."], "caution": "Some of these results are doubtful; see the notes after them.", "substrate": {"formula": "LiNbO2", "space_group": "P6_3/mmc", "lattice_lengths_A": [2.896, 2.896, 10.366], "face": "(0001)", "cells_in_the_ending": 2, "outer_planes_before_relaxing": "Li, O₂ at 1.3 Å, Nb₂ at 2.6 Å", "on_the_relaxed_bare_face": "each element's outermost atom lies at a depth of 0.0 Å for Li, 0.9 Å for O and 2.2 Å for Nb", "hse06_gap_eV": 2.36, "r2scan_rvv10_gap_without_spin_orbit_coupling_eV": 1.85, "spin_orbit_coupling_included": true, "bare_ionisation_energy_eV": 1.78, "bare_electron_affinity_eV": -0.58}, "film": {"formula": "C", "space_group": "Fd-3m", "lattice_lengths_A": [3.559, 3.559, 3.559], "face": "(111)", "cells_in_the_ending": 1, "outer_planes_before_relaxing": "C, C at 0.5 Å, C at 2.1 Å, C at 2.6 Å", "note": "The lattice lengths are the unstrained crystal's, and the bare levels the strained film's.", "hse06_gap_eV": 5.3, "r2scan_rvv10_gap_without_spin_orbit_coupling_eV": 4.33, "spin_orbit_coupling_included": false, "bare_ionisation_energy_eV": 6.26, "bare_electron_affinity_eV": 0.95}, "fit": "8 cells of C(111) on 6 of LiNbO₂(0001), with [10-1] along [01-10], in 43.6 Å² and 216 atoms; the film is strained by −0.3% and −0.3% in the plane and +0.2% along its normal", "values": {"valence_offset_eV": null, "conduction_offset_eV": null, "work_of_separation_J_per_m2": 0.83, "shortest_distance_across_A": 2.22, "interface_dipole_eV": null, "alignment": null}, "standard_errors": {}, "definitions": {"valence_offset_eV": "The film's valence edge less the substrate's.", "conduction_offset_eV": "The film's conduction edge less the substrate's.", "work_of_separation_J_per_m2": "The energy to part the interface into two relaxed slabs, with the film still strained.", "shortest_distance_across_A": "The shortest distance between an atom of the substrate and one of the film.", "interface_dipole_eV": "How far joining raises the film's levels against the substrate's, from where a common vacuum level puts them."}, "search": ["the learned potential PET-MAD, with D3's dispersion, relaxed 32 placings, and has a work of separation of −0.20 J/m² for the first joined cell, against its own bare slabs", "LiNbO₂(0001) is made neutral by a partly filled outer plane, and ends, before relaxing and in 2 cells of its face, in Li, O₂ at 1.3 Å, Nb₂ at 2.6 Å", "C ends, before relaxing and in one cell of its face, in C, C at 0.5 Å, C at 2.1 Å, C at 2.6 Å", "the far face of C, away from the interface, is capped with hydrogen, which the count of atoms includes"], "other_endings": [], "bonding": "shortest distance across 2.22 Å (C–Li, the film's atom first); contacts within 1.17 times their covalent radii and 0.7 Å of both atoms' shortest: C–Li 4.6 per nm² at 2.22–2.34 Å", "structure": {"cell_A": [[-4.344, -2.508, 0.0], [4.344, -7.524, 0.0], [0.0, 0.0, 50.4]], "symbols": "Li O O Nb Nb O O Li Li O O Nb Nb O O Li Li O O Nb Nb O O Li Li O O Nb Nb O O Li Li O O Nb Nb O O Li Li O O Nb Nb O O Li Li O O Nb Nb O O Li Li O O Nb Nb O O Li Li O O Nb Nb O O Li Li O O Nb Nb O O Li Li O O Nb Nb O O Li Li O O Nb Nb O O Li C C C C C C C C C C C C C C H C C C C C C C C C C C C C C H C C C C C C C C C C C C C C H C C C C C C C C C C C C C C H C C C C C C C C C C C C C C H C C C C C C C C C C C C C C H C C C C C C C C C C C C C C H C C C C C C C C C C C C C C H", "substrate_atoms": 96, "positions_from_the_learned_potential_A": [[-1.4, -7.5, 7.1], [1.48, -4.16, 7.93], [-0.02, -6.7, 8.01], [-0.01, -3.35, 9.26], [-1.44, -5.85, 9.32], [1.44, -4.19, 10.59], [0.02, -6.68, 10.63], [2.9, -5.02, 11.87], [0.01, -5.01, 11.86], [0.0, -3.34, 13.13], [-1.45, -5.85, 13.13], [1.45, -4.18, 14.46], [0.0, -6.69, 14.46], [0.0, -3.34, 15.78], [-1.45, -5.85, 15.78], [2.9, -5.02, 17.05], [-0.0, -5.02, 17.05], [1.45, -4.18, 18.32], [0.0, -6.69, 18.32], [0.0, -3.34, 19.64], [-1.45, -5.85, 19.64], [1.45, -4.18, 20.96], [0.0, -6.69, 20.96], [2.89, -5.02, 22.23], [0.01, -5.01, 22.23], [0.01, -3.34, 23.51], [-1.46, -5.86, 23.49], [1.46, -4.17, 24.85], [-0.01, -6.69, 24.8], [-0.04, -3.36, 26.18], [-1.42, -5.84, 26.11], [-0.03, -5.03, 27.05], [-2.85, -4.99, 7.1], [0.03, -1.66, 7.93], [-1.47, -4.19, 8.01], [-1.46, -0.84, 9.26], [-2.88, -3.34, 9.32], [-0.01, -1.68, 10.59], [-1.43, -4.17, 10.63], [1.45, -2.51, 11.87], [-1.44, -2.5, 11.86], [2.9, -8.36, 13.13], [-2.9, -3.34, 13.13], [0.0, -1.67, 14.46], [-1.45, -4.18, 14.46], [2.9, -8.36, 15.78], [-2.9, -3.34, 15.78], [-2.9, -5.02, 17.05], [-1.45, -2.51, 17.05], [0.0, -1.67, 18.32], [-1.45, -4.18, 18.32], [2.9, -8.36, 19.64], [-2.9, -3.34, 19.64], [0.0, -1.67, 20.96], [-1.45, -4.18, 20.96], [1.44, -2.51, 22.23], [-1.44, -2.5, 22.23], [2.91, -8.35, 23.51], [-2.91, -3.35, 23.49], [0.01, -1.67, 24.85], [-1.46, -4.18, 24.8], [2.86, -8.38, 26.18], [-2.87, -3.33, 26.11], [-1.48, -2.52, 27.05], [-4.3, -2.49, 7.1], [2.93, -6.67, 7.93], [-2.92, -1.68, 8.01], [1.44, -5.86, 9.26], [0.01, -8.36, 9.32], [2.88, -6.7, 10.59], [-2.88, -1.66, 10.63], [0.0, -0.01, 11.87], [1.46, -7.52, 11.86], [1.45, -5.85, 13.13], [-0.0, -8.36, 13.13], [2.9, -6.69, 14.46], [-2.9, -1.67, 14.46], [1.45, -5.85, 15.78], [-0.0, -8.36, 15.78], [0.0, 0.0, 17.05], [1.45, -7.52, 17.05], [2.9, -6.69, 18.32], [-2.9, -1.67, 18.32], [1.45, -5.85, 19.64], [-0.0, -8.36, 19.64], [2.9, -6.69, 20.96], [-2.9, -1.67, 20.96], [4.34, -7.53, 22.23], [1.45, -7.52, 22.23], [1.46, -5.85, 23.51], [-0.01, -8.37, 23.49], [2.9, -6.68, 24.85], [1.44, -9.2, 24.8], [1.41, -5.87, 26.18], [0.02, -8.34, 26.11], [1.42, -7.54, 27.05], [-0.67, -6.86, 42.2], [2.95, -5.61, 41.72], [2.95, -5.61, 40.17], [2.22, -4.35, 39.66], [2.22, -4.35, 38.12], [-0.67, -6.86, 37.61], [-0.67, -6.86, 36.07], [2.95, -5.61, 35.55], [2.95, -5.61, 34.01], [2.22, -4.35, 33.49], [2.22, -4.36, 32.01], [-0.71, -6.92, 31.44], [-0.32, -6.24, 29.19], [-1.0, -7.43, 29.9], [-0.67, -6.86, 43.3], [3.67, -6.86, 42.2], [2.95, -8.11, 41.72], [2.95, -8.11, 40.17], [2.22, -6.86, 39.66], [2.22, -6.86, 38.12], [3.67, -6.86, 37.61], [3.67, -6.86, 36.07], [2.95, -8.12, 35.55], [2.95, -8.12, 34.01], [2.22, -6.86, 33.49], [2.22, -6.86, 31.85], [3.7, -6.81, 31.41], [-0.37, -8.84, 29.89], [3.29, -7.52, 29.19], [3.67, -6.86, 43.3], [1.5, -5.61, 42.2], [0.77, -6.86, 41.72], [0.77, -6.86, 40.17], [0.05, -5.61, 39.66], [0.05, -5.61, 38.12], [1.5, -5.61, 37.61], [1.5, -5.61, 36.07], [0.77, -6.86, 35.55], [0.77, -6.86, 34.01], [0.05, -5.61, 33.49], [0.05, -5.61, 31.85], [1.53, -5.56, 31.41], [1.8, -5.08, 29.89], [1.12, -6.27, 29.19], [1.5, -5.61, 43.3], [1.5, -8.11, 42.2], [0.77, -9.37, 41.72], [0.77, -9.37, 40.17], [0.05, -8.11, 39.66], [0.05, -8.12, 38.12], [1.5, -8.12, 37.61], [1.5, -8.12, 36.07], [0.77, -9.37, 35.55], [0.77, -9.37, 34.01], [0.05, -8.12, 33.49], [0.05, -8.12, 32.01], [1.46, -8.18, 31.44], [1.86, -7.49, 29.19], [1.17, -8.68, 29.9], [1.5, -8.12, 43.3], [-2.85, -3.1, 42.2], [0.77, -1.84, 41.72], [0.77, -1.84, 40.17], [0.05, -0.59, 39.66], [0.05, -0.59, 38.12], [-2.85, -3.1, 37.61], [-2.85, -3.1, 36.07], [0.77, -1.85, 35.55], [0.77, -1.85, 34.01], [0.05, -0.59, 33.49], [0.05, -0.59, 31.85], [-2.82, -3.05, 31.42], [-2.54, -2.58, 29.89], [-3.22, -3.76, 29.19], [-2.85, -3.1, 43.3], [1.5, -3.1, 42.2], [0.77, -4.35, 41.72], [0.77, -4.35, 40.17], [0.05, -3.1, 39.66], [0.05, -3.1, 38.12], [1.5, -3.1, 37.61], [1.5, -3.1, 36.07], [0.77, -4.35, 35.55], [0.77, -4.35, 34.01], [0.05, -3.1, 33.49], [0.05, -3.1, 32.01], [1.46, -3.16, 31.44], [-2.49, -4.99, 29.19], [1.17, -3.66, 29.9], [1.5, -3.1, 43.3], [-0.67, -1.84, 42.2], [-1.4, -3.1, 41.72], [-1.4, -3.1, 40.17], [-2.12, -1.84, 39.66], [-2.12, -1.85, 38.12], [-0.67, -1.85, 37.61], [-0.67, -1.85, 36.07], [-1.4, -3.1, 35.55], [-1.4, -3.1, 34.01], [-2.12, -1.85, 33.49], [-2.13, -1.85, 32.01], [-0.71, -1.91, 31.44], [-0.31, -1.22, 29.2], [-1.0, -2.41, 29.9], [-0.67, -1.85, 43.3], [-0.67, -4.35, 42.2], [-1.4, -5.61, 41.72], [-1.4, -5.61, 40.17], [-2.12, -4.35, 39.66], [-2.12, -4.35, 38.12], [-0.67, -4.35, 37.61], [-0.67, -4.35, 36.07], [-1.4, -5.61, 35.55], [-1.4, -5.61, 34.01], [-2.12, -4.35, 33.49], [-2.12, -4.35, 31.85], [-0.64, -4.31, 31.41], [-0.37, -3.83, 29.89], [-1.06, -5.01, 29.19], [-0.67, -4.35, 43.3]], "relaxed_positions_A": [[-1.4, -7.5, 7.1], [1.48, -4.16, 7.93], [-0.02, -6.7, 8.01], [-0.01, -3.35, 9.26], [-1.44, -5.85, 9.32], [1.44, -4.19, 10.59], [0.02, -6.68, 10.63], [2.9, -5.02, 11.87], [0.01, -5.01, 11.86], [0.0, -3.34, 13.13], [-1.45, -5.85, 13.13], [1.45, -4.18, 14.46], [0.0, -6.69, 14.46], [0.0, -3.34, 15.78], [-1.45, -5.85, 15.78], [2.9, -5.02, 17.05], [0.0, -5.02, 17.05], [1.45, -4.18, 18.32], [0.0, -6.69, 18.32], [0.0, -3.34, 19.64], [-1.45, -5.85, 19.64], [1.45, -4.18, 20.96], [0.0, -6.69, 20.96], [2.89, -5.02, 22.23], [0.01, -5.01, 22.23], [0.01, -3.33, 23.52], [-1.46, -5.85, 23.49], [1.46, -4.17, 24.85], [-0.0, -6.69, 24.79], [-0.04, -3.37, 26.15], [-1.42, -5.84, 26.06], [-0.07, -5.1, 27.22], [-2.85, -4.99, 7.1], [0.03, -1.66, 7.93], [-1.47, -4.19, 8.01], [-1.46, -0.84, 9.26], [-2.88, -3.34, 9.32], [-0.01, -1.68, 10.59], [-1.43, -4.17, 10.63], [1.45, -2.51, 11.87], [-1.44, -2.5, 11.86], [2.9, -8.36, 13.13], [-2.9, -3.34, 13.13], [0.0, -1.67, 14.46], [-1.45, -4.18, 14.46], [2.9, -8.36, 15.78], [-2.9, -3.34, 15.78], [-2.9, -5.02, 17.05], [-1.45, -2.51, 17.05], [0.0, -1.67, 18.32], [-1.45, -4.18, 18.32], [2.9, -8.36, 19.64], [-2.9, -3.34, 19.64], [0.0, -1.67, 20.96], [-1.45, -4.18, 20.96], [1.44, -2.51, 22.24], [-1.44, -2.5, 22.24], [2.91, -8.35, 23.52], [-2.9, -3.35, 23.5], [0.01, -1.66, 24.86], [-1.45, -4.18, 24.81], [2.86, -8.38, 26.13], [-2.85, -3.31, 26.07], [-1.44, -2.5, 27.23], [-4.3, -2.49, 7.1], [2.93, -6.67, 7.93], [-2.92, -1.68, 8.01], [1.44, -5.86, 9.26], [0.01, -8.36, 9.32], [2.88, -6.7, 10.59], [-2.88, -1.66, 10.63], [0.0, -0.01, 11.87], [1.46, -7.52, 11.86], [1.45, -5.85, 13.13], [0.0, -8.36, 13.13], [2.9, -6.69, 14.46], [-2.9, -1.67, 14.46], [1.45, -5.85, 15.78], [0.0, -8.36, 15.78], [0.0, 0.0, 17.05], [1.45, -7.52, 17.05], [2.9, -6.69, 18.32], [-2.9, -1.67, 18.32], [1.45, -5.85, 19.64], [0.0, -8.36, 19.64], [2.9, -6.69, 20.96], [-2.9, -1.67, 20.96], [4.34, -7.53, 22.24], [1.46, -7.52, 22.23], [1.46, -5.84, 23.51], [-0.01, -8.36, 23.49], [2.91, -6.68, 24.85], [1.45, -9.19, 24.8], [1.41, -5.87, 26.12], [0.04, -8.33, 26.07], [1.44, -7.48, 27.17], [-0.68, -6.87, 42.37], [2.94, -5.62, 41.89], [2.94, -5.62, 40.35], [2.22, -4.37, 39.83], [2.22, -4.37, 38.3], [-0.68, -6.88, 37.78], [-0.68, -6.88, 36.24], [2.94, -5.62, 35.72], [2.94, -5.62, 34.18], [2.22, -4.37, 33.66], [2.22, -4.37, 32.18], [-0.71, -6.94, 31.61], [-0.32, -6.26, 29.36], [-1.01, -7.44, 30.07], [-0.68, -6.87, 43.47], [3.67, -6.87, 42.37], [2.94, -8.13, 41.89], [2.94, -8.13, 40.35], [2.22, -6.87, 39.83], [2.22, -6.88, 38.3], [3.67, -6.88, 37.78], [3.67, -6.88, 36.24], [2.94, -8.13, 35.72], [2.94, -8.13, 34.18], [2.22, -6.88, 33.66], [2.22, -6.88, 32.02], [3.69, -6.83, 31.59], [-0.38, -8.86, 30.06], [3.28, -7.54, 29.36], [3.67, -6.87, 43.47], [1.49, -5.62, 42.37], [0.77, -6.87, 41.89], [0.77, -6.87, 40.35], [0.04, -5.62, 39.83], [0.05, -5.62, 38.3], [1.49, -5.62, 37.78], [1.49, -5.62, 36.24], [0.77, -6.88, 35.72], [0.77, -6.88, 34.18], [0.05, -5.62, 33.66], [0.05, -5.62, 32.02], [1.52, -5.57, 31.58], [1.8, -5.1, 30.06], [1.11, -6.28, 29.35], [1.49, -5.62, 43.47], [1.49, -8.13, 42.37], [0.77, -9.38, 41.89], [0.77, -9.38, 40.35], [0.04, -8.13, 39.83], [0.05, -8.13, 38.3], [1.49, -8.13, 37.78], [1.49, -8.13, 36.24], [0.77, -9.38, 35.72], [0.77, -9.38, 34.18], [0.05, -8.13, 33.66], [0.05, -8.13, 32.18], [1.46, -8.19, 31.61], [1.85, -7.52, 29.35], [1.17, -8.7, 30.08], [1.49, -8.13, 43.47], [-2.85, -3.11, 42.37], [0.77, -1.86, 41.89], [0.77, -1.86, 40.35], [0.04, -0.6, 39.83], [0.05, -0.6, 38.3], [-2.85, -3.11, 37.78], [-2.85, -3.11, 36.24], [0.77, -1.86, 35.72], [0.77, -1.86, 34.18], [0.05, -0.6, 33.66], [0.05, -0.61, 32.02], [-2.82, -3.07, 31.59], [-2.55, -2.59, 30.07], [-3.23, -3.78, 29.35], [-2.85, -3.11, 43.47], [1.49, -3.11, 42.37], [0.77, -4.37, 41.89], [0.77, -4.37, 40.35], [0.04, -3.11, 39.83], [0.05, -3.11, 38.3], [1.49, -3.11, 37.78], [1.49, -3.11, 36.24], [0.77, -4.37, 35.72], [0.77, -4.37, 34.18], [0.05, -3.11, 33.66], [0.05, -3.11, 32.19], [1.46, -3.18, 31.61], [-2.5, -5.0, 29.36], [1.17, -3.68, 30.07], [1.49, -3.11, 43.47], [-0.68, -1.86, 42.37], [-1.4, -3.11, 41.89], [-1.4, -3.11, 40.35], [-2.13, -1.86, 39.83], [-2.13, -1.86, 38.3], [-0.68, -1.86, 37.78], [-0.68, -1.86, 36.24], [-1.4, -3.11, 35.72], [-1.4, -3.11, 34.18], [-2.13, -1.86, 33.66], [-2.13, -1.86, 32.19], [-0.71, -1.92, 31.62], [-0.32, -1.24, 29.34], [-1.01, -2.42, 30.09], [-0.68, -1.86, 43.47], [-0.68, -4.37, 42.37], [-1.4, -5.62, 41.89], [-1.4, -5.62, 40.35], [-2.13, -4.37, 39.83], [-2.13, -4.37, 38.3], [-0.68, -4.37, 37.78], [-0.68, -4.37, 36.24], [-1.4, -5.62, 35.72], [-1.4, -5.62, 34.18], [-2.13, -4.37, 33.66], [-2.12, -4.37, 32.03], [-0.65, -4.32, 31.59], [-0.38, -3.85, 30.08], [-1.06, -5.02, 29.34], [-0.68, -4.37, 43.47]], "largest_force_eV_per_A": 0.113}, "notes_on_the_results": {"warnings": ["Alone, the slab of LiNbO₂ has states deep in its gap, as a face that isn't fully reconstructed does. Its bare levels, the dipole and the work may therefore be far from a real surface's, and so may the line-up where the crystals hardly bond.", "Alone, the slab of C has states deep in its gap, as a face that isn't fully reconstructed does. Its bare levels, the dipole and the work may therefore be far from a real surface's, and so may the line-up where the crystals hardly bond.", "The joined cell has next to no gap in r²SCAN, so the offsets depend on how the states there are filled.", "The comparison with measurements had each search's own bare slabs and joined cell, so it doesn't test a work that is found this way."], "why_null": "Values of valence_offset_eV, conduction_offset_eV, interface_dipole_eV and alignment that aren't known to be sound are left out."}, "run_times": ["structure search with the learned potential PET-MAD and D3 (216 atoms): 855 s on 16 vCPUs (AMD EPYC).", "r²SCAN+rVV10 potentials and edges of a bulk crystal in our DFT code, 2 runs (2 to 8 atoms): 7 to 8 s each on 16 vCPUs (AMD EPYC).", "HSE06 band edges of a bulk crystal in our DFT code, 2 runs (2 to 8 atoms): 4 to 5 s each on 16 vCPUs (AMD EPYC).", "r²SCAN+rVV10 relaxation of a slab in our DFT code, 4 runs (120 to 216 atoms): 264 to 1,725 s each on 16 vCPUs (Intel Xeon).", "r²SCAN+rVV10 single point of a slab in our DFT code, 2 runs (120 to 216 atoms): 43 to 379 s each on 16 vCPUs (Intel Xeon).", "r²SCAN+rVV10 relaxation of a slab in our DFT code (96 atoms): 362 s on 16 vCPUs (AMD EPYC).", "r²SCAN+rVV10 single point of a slab in our DFT code (96 atoms): 158 s on 16 vCPUs (AMD EPYC).", "r²SCAN+rVV10 single point of a slab in our DFT code, 2 runs (216 atoms): 116 to 493 s each on 16 vCPUs (AMD EPYC, Intel Xeon).", "r²SCAN+rVV10 single point of a slab in our DFT code, 2 runs (96 to 120 atoms): 89 to 96 s each on 8 vCPUs (AMD EPYC, Intel Xeon).", "potentials and band edges of a bulk crystal in our DFT code, in r²SCAN+rVV10, 2 runs (2 to 8 atoms): 4 to 5 s each on 16 vCPUs (Intel Xeon).", "search of a film's placings with the learned potential PET-MAD and D3 (216 atoms): 71 s on 16 vCPUs (Intel Xeon).", "r²SCAN+rVV10 relaxation of a slab in our DFT code (216 atoms): 743 s on 16 vCPUs (Intel Xeon).", "HSE06 band edges of LiNbO₂, at listed points and over the zone, in our DFT code (8 atoms): 10 s on 16 vCPUs (Intel Xeon).", "HSE06 band edges of C, at listed points and over the zone, in our DFT code (2 atoms): 6 s on 16 vCPUs (AMD EPYC)."]}